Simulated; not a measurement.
{"material": "Pm-3m YbPd(111) on P6₃mc CdSe(10-10)", "family": "metals on semiconductors and insulators", "design": {"substrate": "CdSe", "film": "YbPd", "fit": 1}, "method": "One abrupt interface between two stoichiometric slabs in vacuum, at 0 K, with the film strained to the substrate. Indices are on the axes of each space group's standard setting. Each crystal was relaxed beforehand in r²SCAN+rVV10 in VASP. The learned potential PET-MAD ranked its faces and endings, and with D3 chose the arrangement, and but for magnetic metals and some other magnets set the film's thinning and inner displacements and each slab's far face, which DFT holds as they are. r²SCAN+rVV10 in our DFT code (PAW, 480 eV, dipole correction) relaxed up to 6 Å on each side of the interface, and the same atoms of each slab alone, for up to three pairs of endings. The values are those of the pair with the highest work of separation less the cost of its two cuts, which is the potential's less what the bare slabs gain in DFT. That pair's bare film is then compared, by its shape, with a table, made once beforehand, of the substrates that this library's calculations relaxed for the same cut of its face. Here the most like of them lies clearly above the lowest in a cell that tiles this one, of those with no more paired anions. So the film is also started from that lowest slab, strained to fit, and relaxed and run in the same way as the search's. It ends 0.06 J/m² lower, so the work of separation, the film's bare levels and the dipole are that film's. Band edges are those of the unstrained bulk crystals in HSE06, plus any spin–orbit shift, lined up by the atoms' potentials in each slab's middle, and followed to the interface along any field there. The spin–orbit shifts of CdSe are from r²SCAN in VASP.", "check_against_measurements": {"summary": "The barriers were compared with published measurements on 249 pairs, whatever face was measured and with a pair's two barriers related by its measured gap, and were 0.45 eV off for electrons and 0.53 for holes (root mean square), with the largest misses on wide gaps. Their differences between two substrates under one metal beat predicting none, though for electrons only narrowly without the gaps of over 5 eV, but those between two metals on one substrate didn't: they were 0.44 eV off against 0.38, though 70% of those measured at 0.2 eV or more had the right sign. The works were compared with those of 62 pairs, mostly from liquid drops on ceramics or glass and then raised by 28% (the median by which the solid metals' calculated surface energies exceed their liquids' measured surface tensions), and were 0.76 J/m² too high on average, most of all on nitrides, SiC and diamond, and their differences were worse than predicting none (1.04 against 0.54 J/m²). The dipole is unchecked. Where two metals' barriers were calculated to differ by 0.65 eV or more, the measured difference was typically a third of that, so a ranking of metals is the calculation's, and may not hold in real contacts. The 25 electron barriers that were calculated at 0.6 eV or less, with 1.5 eV or more for holes, were 0.5 eV too low on average. About a fifth of the library was added after this comparison: most of its magnets, ordered alloys and semimetals, every crystal of over 24 atoms, and those with Pr, Nd or a noble gas. Eleven electron barriers with those metals, seven of them Cr's, were then 0.77 eV off, or 0.43 without Cr on BN, which was 2.2 eV too low. Three more were stopped unfinished.", "properties": {"electron barrier": {"bar": "missed, with an error in a change of substrate of 0.63 eV, against a bar of 0.40 and 1.31 for predicting no change", "least_change_taken_as_resolved": "0.65 eV"}, "hole barrier": {"bar": "missed, with an error in a change of substrate of 0.80 eV, against a bar of 0.40 and 1.71 for predicting no change", "least_change_taken_as_resolved": "0.8 eV"}}, "failed": {"a barrier's change between two metals on one substrate": "an error of 0.44 eV, against a bar of 0.40 and 0.38 for predicting no change", "work of separation": "an error in a change of 1.04 J/m², against a bar of 0.45 and 0.54 for predicting no change"}}, "known_limit": "Against measurements of liquid metals on crystals with a gap, this method's works of separation did worse than predicting no change. They are those of ideal, clean faces, and can be many times the measured ones, above all on diamond, SiC and nitrides.", "warnings": ["Nothing tests how far the two crystals would react in time, or whether this interface could be grown. Other faces, endings or oxygen contents can give very different values."], "caution": "Some of these results are doubtful; see the notes after them.", "substrate": {"formula": "CdSe", "space_group": "P6_3mc", "lattice_lengths_A": null, "face": "(10-10)", "cells_in_the_ending": 1, "outer_planes_before_relaxing": "CdSe, CdSe at 1.2 Å", "on_the_relaxed_bare_face": "each element's outermost atom lies at a depth of 0.0 Å for Se and 0.8 Å for Cd", "hse06_gap_eV": 1.46, "r2scan_rvv10_gap_without_spin_orbit_coupling_eV": 1.08, "spin_orbit_coupling_included": true, "bare_ionisation_energy_eV": 6.23, "bare_electron_affinity_eV": 4.77}, "film": {"formula": "YbPd", "space_group": "Pm-3m", "lattice_lengths_A": null, "face": "(111)", "cells_in_the_ending": 1, "outer_planes_before_relaxing": "Pd, Yb at 1.0 Å, Pd at 2.0 Å, Yb at 2.9 Å", "on_the_relaxed_bare_face": "each element's outermost atom lies at a depth of 0.0 Å for Yb and 1.4 Å for Pd", "note": "The lattice lengths are the unstrained crystal's, and the bare levels the strained film's.", "bare_work_function_eV": 2.57}, "fit": null, "values": {"electron_barrier_eV": -0.02, "hole_barrier_eV": 1.48, "work_of_separation_J_per_m2": 1.54, "shortest_distance_across_A": 2.65, "interface_dipole_eV": -2.18}, "standard_errors": {"electron_barrier_eV": 0.2, "hole_barrier_eV": 0.2, "interface_dipole_eV": 0.2}, "definitions": {"electron_barrier_eV": "The substrate's conduction edge less the Fermi level.", "hole_barrier_eV": "The Fermi level less the substrate's valence edge.", "work_of_separation_J_per_m2": "The energy to part the interface into two relaxed slabs, with the film still strained.", "shortest_distance_across_A": "The shortest distance between an atom of the substrate and one of the film.", "interface_dipole_eV": "How far joining raises the film's levels against the substrate's, from where a common vacuum level puts them.", "standard_errors": "Rough allowances for tied endings, a field in a slab, charge in r²SCAN's bands or a semimetal's gap on the k-mesh. They aren't statistical, and leave out the method's own error."}, "search": ["the learned potential PET-MAD, with D3's dispersion, relaxed 32 placings of 2 pairs of endings, and has a work of separation of 1.60 J/m² for this one, against its own bare slabs", "CdSe ends, before relaxing and in one cell of its face, in CdSe, CdSe at 1.2 Å", "YbPd ends, before relaxing and in one cell of its face, in Pd, Yb at 1.0 Å, Pd at 2.0 Å, Yb at 2.9 Å", "the potential has no spin, and was given Ca in place of Yb"], "other_endings": ["with YbPd ending in Yb, Pd at 1.0 Å, Yb at 2.0 Å, Pd at 2.9 Å, the search's own cells rank 0.24 J/m² behind in the same DFT, and that pair was taken no further"], "bonding": "shortest distance across 2.65 Å (Pd–Se, the film's atom first); contacts within 1.17 times their covalent radii and 0.7 Å of both atoms' shortest: Pd–Se 4.9 per nm² at 2.65–2.99 Å, Pd–Cd 13.1 per nm² at 2.73–2.98 Å, Yb–Se 8.2 per nm² at 2.91–3.55 Å, Yb–Cd 4.9 per nm² at 3.24–3.70 Å", "structure": {"cell_A": [[4.328, 7.049, 0.0], [-4.328, 7.049, 0.0], [0.0, 0.0, 46.08]], "symbols": "Cd Se Cd Se Cd Se Cd Se Cd Se Cd Se Cd Se Cd Se Cd Se Cd Se Cd Se Cd Se Cd Se Cd Se Cd Se Cd Se Cd Se Cd Se Cd Se Cd Se Cd Se Cd Se Cd Se Cd Se Yb Pd Yb Pd Yb Pd Yb Pd Yb Pd Yb Pd Yb Pd Yb Pd Yb Pd Yb Pd Yb Pd Yb Pd Yb Pd Yb Pd Yb Pd Yb Pd Yb Pd Yb Pd", "substrate_atoms": 48, "positions_from_the_learned_potential_A": [[2.17, 6.54, 7.49], [2.16, 4.15, 6.66], [0.0, 3.52, 8.0], [0.0, 0.8, 8.12], [0.0, 14.05, 10.64], [-0.0, 11.4, 10.56], [-2.16, 10.57, 11.84], [-2.16, 7.92, 11.84], [2.16, 7.05, 14.33], [2.16, 4.39, 14.33], [0.0, 3.52, 15.58], [0.0, 0.87, 15.58], [-0.0, 14.1, 18.08], [-0.0, 11.44, 18.08], [-2.16, 10.57, 19.33], [-2.16, 7.92, 19.33], [2.16, 7.05, 21.83], [2.16, 4.39, 21.83], [0.01, 3.61, 23.17], [0.02, 0.94, 22.99], [-4.03, 6.85, 25.3], [-0.09, 11.33, 25.72], [2.18, 5.49, 27.25], [-2.21, 7.91, 26.9], [-2.16, 6.54, 7.49], [-2.16, 4.15, 6.66], [0.0, 10.57, 8.0], [0.0, 7.85, 8.12], [0.0, 7.0, 10.64], [-0.0, 4.35, 10.56], [2.16, 10.57, 11.84], [2.16, 7.92, 11.84], [-2.16, 7.05, 14.33], [-2.16, 4.39, 14.33], [0.0, 10.57, 15.58], [0.0, 7.92, 15.58], [-0.0, 7.05, 18.08], [-0.0, 4.39, 18.08], [2.16, 10.57, 19.33], [2.16, 7.92, 19.33], [-2.16, 7.05, 21.83], [-2.16, 4.39, 21.83], [-0.0, 10.63, 23.11], [-0.02, 7.98, 22.99], [-0.2, 7.07, 25.4], [-0.0, 4.45, 25.74], [2.14, 10.52, 27.17], [2.25, 8.04, 26.08], [1.98, 10.4, 39.42], [3.36, 8.05, 38.19], [0.52, 8.05, 37.27], [1.98, 10.4, 36.34], [3.43, 8.05, 35.21], [0.56, 8.05, 34.25], [2.04, 10.38, 33.21], [3.55, 8.03, 32.04], [0.72, 8.04, 31.23], [2.14, 10.33, 29.95], [-0.26, 0.97, 28.7], [1.29, 7.93, 28.44], [1.98, 5.7, 39.42], [-0.96, 10.4, 38.19], [0.52, 3.35, 37.27], [1.98, 5.7, 36.34], [-0.9, 10.4, 35.21], [0.56, 3.35, 34.25], [2.04, 5.7, 33.2], [-0.93, 10.31, 32.14], [0.53, 3.48, 31.16], [2.16, 5.67, 30.02], [-1.03, 9.87, 28.71], [0.37, 3.79, 28.33], [-2.35, 8.05, 39.42], [-0.96, 5.7, 38.19], [0.52, 12.75, 37.27], [-2.35, 8.05, 36.34], [-0.9, 5.7, 35.21], [0.56, 12.75, 34.25], [-2.36, 8.05, 33.36], [-0.91, 5.79, 32.19], [0.55, 12.58, 31.19], [-2.25, 8.04, 30.67], [-1.04, 6.08, 28.88], [0.38, 12.19, 28.43]], "relaxed_positions_A": [[2.17, 6.54, 7.49], [2.16, 4.15, 6.66], [0.0, 3.52, 8.0], [0.0, 0.8, 8.12], [0.0, 14.05, 10.64], [-0.0, 11.4, 10.56], [-2.16, 10.57, 11.84], [-2.16, 7.92, 11.84], [2.16, 7.05, 14.33], [2.16, 4.39, 14.33], [0.0, 3.52, 15.58], [0.0, 0.87, 15.58], [0.0, 14.1, 18.08], [0.0, 11.44, 18.08], [-2.16, 10.57, 19.33], [-2.16, 7.92, 19.33], [2.16, 7.05, 21.83], [2.16, 4.39, 21.83], [0.01, 3.61, 23.2], [0.04, 0.94, 23.0], [-3.98, 6.8, 25.31], [-0.11, 11.29, 25.68], [2.16, 5.51, 27.3], [-2.21, 7.95, 26.95], [-2.16, 6.54, 7.49], [-2.16, 4.15, 6.66], [0.0, 10.57, 8.0], [0.0, 7.85, 8.12], [0.0, 7.0, 10.64], [-0.0, 4.35, 10.56], [2.16, 10.57, 11.84], [2.16, 7.92, 11.84], [-2.16, 7.05, 14.33], [-2.16, 4.39, 14.33], [0.0, 10.57, 15.58], [0.0, 7.92, 15.58], [0.0, 7.05, 18.08], [0.0, 4.39, 18.08], [2.16, 10.57, 19.33], [2.16, 7.92, 19.33], [-2.16, 7.05, 21.83], [-2.16, 4.39, 21.83], [-0.0, 10.61, 23.11], [-0.02, 7.97, 22.99], [-0.14, 7.14, 25.46], [-0.05, 4.5, 25.72], [2.1, 10.51, 27.21], [2.36, 8.05, 26.07], [1.95, 10.39, 39.34], [3.34, 8.04, 38.11], [0.5, 8.04, 37.19], [1.96, 10.39, 36.26], [3.4, 8.04, 35.13], [0.54, 8.04, 34.17], [2.02, 10.37, 33.16], [3.53, 8.03, 31.97], [0.7, 8.05, 31.19], [2.12, 10.35, 29.99], [-0.32, 0.98, 28.73], [1.18, 7.97, 28.44], [1.95, 5.69, 39.34], [-0.99, 10.39, 38.11], [0.5, 3.34, 37.19], [1.96, 5.69, 36.26], [-0.93, 10.39, 35.13], [0.54, 3.34, 34.17], [2.01, 5.71, 33.16], [-0.97, 10.3, 32.11], [0.51, 3.49, 31.14], [2.13, 5.68, 30.05], [-1.08, 9.9, 28.8], [0.36, 3.77, 28.38], [-2.37, 8.04, 39.34], [-0.99, 5.69, 38.11], [0.5, 12.74, 37.19], [-2.37, 8.04, 36.26], [-0.93, 5.69, 35.13], [0.54, 12.74, 34.17], [-2.39, 8.04, 33.31], [-0.95, 5.78, 32.13], [0.52, 12.57, 31.18], [-2.33, 8.05, 30.62], [-1.09, 6.1, 28.94], [0.39, 12.25, 28.47]], "largest_force_eV_per_A": 0.041}, "notes_on_the_results": {"warnings": ["The Fermi level has reached r²SCAN's own conduction band, whose carriers hold it back, so the barriers are less sure. The edges are read just behind the relaxed atoms.", "A negative barrier's size isn't reliable, since the edges were corrected after the charge had settled, and the k-mesh misses the band's extremum. It means that there is little or no barrier, and that the other is about the gap.", "The joined cell has rearranged, moving an atom of Cd in CdSe by 2.0 Å, and another search could end elsewhere.", "Alone, the slab of YbPd has rearranged, moving an atom of Yb by 3.0 Å. Its bare levels are that slab's, and the work is measured against it.", "The joined cell is the search's own, and wasn't started again from the lower bare film, so it may not be the lowest. A lower one would have a higher work, and could have another line-up and dipole.", "The comparison with measurements had each search's own bare slabs and joined cell, so it doesn't test a work that is found this way."], "why_null": "Values of lattice_lengths_A and fit that aren't known to be sound are left out."}, "run_times": ["structure search with the learned potential PET-MAD and D3 (84 atoms): 98 s on 16 vCPUs (Intel Xeon).", "r²SCAN+rVV10 potentials and edges of a bulk crystal in our DFT code (4 atoms): 6 s on 16 vCPUs (AMD EPYC).", "HSE06 band edges of a bulk crystal in our DFT code (4 atoms): 26 s on 16 vCPUs (Intel Xeon).", "r²SCAN+rVV10 relaxation of a slab in our DFT code, 4 runs (36 to 84 atoms): 302 to 2,826 s each on 16 vCPUs (AMD EPYC, Intel Xeon).", "r²SCAN+rVV10 single point of a slab in our DFT code, 4 runs (36 to 84 atoms): 260 to 1,930 s each on 16 vCPUs (AMD EPYC, Intel Xeon).", "r²SCAN+rVV10 relaxation of a slab in our DFT code (48 atoms): 32 s on 16 vCPUs (AMD EPYC).", "r²SCAN+rVV10 single point of a slab in our DFT code (48 atoms): 56 s on 16 vCPUs (AMD EPYC).", "r²SCAN+rVV10 relaxation of the film that starts from the table's slab in our DFT code (36 atoms): 369 s on 16 vCPUs (Intel Xeon).", "r²SCAN+rVV10 single point of the film that starts from the table's slab in our DFT code (36 atoms): 476 s on 16 vCPUs (Intel Xeon).", "HSE06 band edges of CdSe, at listed points and over the zone, in our DFT code (4 atoms): 12 s on 16 vCPUs (Intel Xeon)."]}